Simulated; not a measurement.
{"material": "P6₃mc CdSe(11-20) on R-3m SrCN₂(11-20)", "family": "junctions of semiconductors and insulators", "design": {"substrate": "SrCN2", "film": "CdSe", "fit": 1}, "method": "One abrupt interface between two stoichiometric slabs in vacuum, at 0 K, with the film strained to the substrate. Indices are on the axes of each space group's standard setting. Each crystal was relaxed beforehand in r²SCAN+rVV10 in VASP. The learned potential PET-MAD ranked its faces and endings, and with D3 chose the arrangement, and but for magnetic metals and some other magnets set the film's thinning and inner displacements and each slab's far face, which DFT holds as they are. r²SCAN+rVV10 in our DFT code (PAW, 480 eV, dipole correction) relaxed up to 6 Å on each side of the interface, and the same atoms of each slab alone, for up to three pairs of endings. The values are those of the pair with the highest work of separation less the cost of its two cuts, which is the potential's less what the bare slabs gain in DFT. Band edges are those of the unstrained bulk crystals in HSE06, plus any spin–orbit shift from r²SCAN in VASP, lined up by the atoms' potentials in each slab's middle, and followed to the interface along any field there.", "check_against_measurements": {"summary": "The valence offsets were compared with published measurements on 103 pairs, whatever face was measured, and the conduction offsets on 40, many of them derived from measured gaps. They were 0.91 and 0.93 eV off (root mean square). Half of the valence offsets were within 0.38 eV, but 19 missed by over 1 eV, and the worst by 3.9 eV. Sorted afterwards, those with a face that is said to be made neutral by a partly filled plane, or with a warning of a field, did no better than predicting no change, and those with a gap of over 6 eV were about 1.2 eV off. The work and the dipole are unchecked. About a fifth of the library was added after this comparison: most of its magnets, ordered alloys and semimetals, every crystal of over 24 atoms, and those with Pr, Nd or a noble gas.", "properties": {"valence offset": {"bar": "missed, with a mean error in a change of 0.92 eV, against a bar of 0.35 and 1.76 for predicting no change", "least_change_taken_as_resolved": "0.95 eV"}, "conduction offset": {"bar": "missed, with a mean error in a change of 0.70 eV, against a bar of 0.35 and 1.42 for predicting no change", "least_change_taken_as_resolved": "0.95 eV"}}}, "known_limit": "Our DFT code often warns that a k-mesh, which is shifted off Γ, lacks the crystal's symmetry. For 107 bulk crystals with that warning, the HSE06 gaps were within 0.1 eV of VASP's. Its effect on the slabs is untested.", "warnings": ["Nothing tests how far the two crystals would react in time, or whether this interface could be grown. Other faces, endings or oxygen contents can give very different values."], "caution": "Some of these results are doubtful; see the notes after them.", "substrate": {"formula": "SrCN2", "space_group": "R-3m", "lattice_lengths_A": [3.952, 3.952, 15.122], "face": "(11-20)", "cells_in_the_ending": 1, "outer_planes_before_relaxing": "SrCN₂, SrCN₂ at 2.0 Å", "on_the_relaxed_bare_face": "each element's outermost atom lies at a depth of 0.0 Å for C, 0.0 Å for N and 0.0 Å for Sr", "hse06_gap_eV": 4.41, "r2scan_rvv10_gap_without_spin_orbit_coupling_eV": 3.46, "spin_orbit_coupling_included": true, "bare_ionisation_energy_eV": 4.83, "bare_electron_affinity_eV": 0.42}, "film": {"formula": "CdSe", "space_group": "P6_3mc", "lattice_lengths_A": [4.328, 4.328, 7.049], "face": "(11-20)", "cells_in_the_ending": 1, "outer_planes_before_relaxing": "Cd₂Se₂, Cd₂Se₂ at 2.2 Å", "on_the_relaxed_bare_face": "each element's outermost atom lies at a depth of 0.0 Å for Se and 0.7 Å for Cd", "note": "The lattice lengths are the unstrained crystal's, and the bare levels the strained film's.", "hse06_gap_eV": 1.46, "r2scan_rvv10_gap_without_spin_orbit_coupling_eV": 1.08, "spin_orbit_coupling_included": true, "bare_ionisation_energy_eV": 6.12, "bare_electron_affinity_eV": 4.66}, "fit": "2 cells of CdSe(11-20) on 3 of SrCN₂(11-20), with [0001] along [1-100], in 103.5 Å² and 208 atoms; the film is strained by +0.9% and −2.9% in the plane and +1.0% along its normal", "values": {"valence_offset_eV": 0.09, "conduction_offset_eV": -2.86, "work_of_separation_J_per_m2": 0.63, "shortest_distance_across_A": 2.27, "interface_dipole_eV": 1.38, "alignment": "between types I and II, as the two valence edges are nearly level"}, "standard_errors": {}, "definitions": {"valence_offset_eV": "The film's valence edge less the substrate's.", "conduction_offset_eV": "The film's conduction edge less the substrate's.", "work_of_separation_J_per_m2": "The energy to part the interface into two relaxed slabs, with the film still strained.", "shortest_distance_across_A": "The shortest distance between an atom of the substrate and one of the film.", "interface_dipole_eV": "How far joining raises the film's levels against the substrate's, from where a common vacuum level puts them."}, "search": ["the learned potential PET-MAD, with D3's dispersion, relaxed 32 placings, and has a work of separation of 0.65 J/m² for this one", "SrCN₂ ends, before relaxing and in one cell of its face, in SrCN₂, SrCN₂ at 2.0 Å", "CdSe ends, before relaxing and in one cell of its face, in Cd₂Se₂, Cd₂Se₂ at 2.2 Å"], "other_endings": [], "bonding": "shortest distance across 2.27 Å (Cd–N, the film's atom first); contacts within 1.17 times their covalent radii and 0.7 Å of both atoms' shortest: Cd–N 2.9 per nm² at 2.27–2.31 Å, Se–Sr 2.9 per nm² at 3.12–3.30 Å, Cd–Sr 1.0 per nm² at 3.77 Å", "structure": {"cell_A": [[-2.823, 6.236, 0.0], [-13.776, -6.236, 0.0], [0.0, 0.0, 56.0]], "symbols": "Sr C N N Sr C N N Sr C N N Sr C N N Sr C N N Sr C N N Sr C N N Sr C N N Sr C N N Sr C N N Sr C N N Sr C N N Sr C N N Sr C N N Sr C N N Sr C N N Sr C N N Sr C N N Sr C N N Sr C N N Sr C N N Sr C N N Sr C N N Sr C N N Sr C N N Sr C N N Sr C N N Sr C N N Sr C N N Sr C N N Cd Cd Se Se Cd Cd Se Se Cd Cd Se Se Cd Cd Se Se Cd Cd Se Se Cd Cd Se Se Cd Cd Se Se Cd Cd Se Se Cd Cd Se Se Cd Cd Se Se Cd Cd Se Se Cd Cd Se Se Cd Cd Se Se Cd Cd Se Se Cd Cd Se Se Cd Cd Se Se Cd Cd Se Se Cd Cd Se Se Cd Cd Se Se Cd Cd Se Se Cd Cd Se Se Cd Cd Se Se", "substrate_atoms": 120, "positions_from_the_learned_potential_A": [[-6.92, 3.13, 7.14], [-8.28, 0.01, 7.05], [-7.27, 0.7, 7.06], [-3.76, -0.68, 7.08], [-5.52, 0.0, 8.86], [-4.16, 3.12, 8.97], [-5.76, -2.6, 8.95], [-5.28, 2.61, 8.97], [-6.94, 3.12, 10.96], [-8.3, -0.0, 10.91], [-7.17, 0.5, 10.91], [-3.89, -0.5, 10.92], [-5.53, 0.0, 12.91], [-4.18, 3.12, 12.91], [-5.77, -2.61, 12.91], [-5.3, 2.61, 12.91], [-6.94, 3.12, 14.89], [-8.3, 0.0, 14.89], [-7.18, 0.51, 14.89], [-3.89, -0.51, 14.89], [-5.53, 0.0, 16.86], [-4.18, 3.12, 16.86], [-5.77, -2.61, 16.86], [-5.3, 2.61, 16.86], [-6.94, 3.12, 18.84], [-8.3, 0.0, 18.84], [-7.18, 0.51, 18.84], [-3.89, -0.51, 18.84], [-5.55, 0.06, 20.84], [-4.17, 3.11, 20.92], [-5.81, -2.55, 20.81], [-5.32, 2.7, 20.87], [-7.11, 3.19, 22.86], [-8.28, 0.0, 22.86], [-7.19, 0.56, 22.85], [-3.94, -0.41, 22.85], [-11.07, 0.01, 24.71], [-6.76, -3.05, 24.43], [-5.96, -2.21, 24.87], [-5.28, 2.71, 24.5], [-15.16, -3.11, 7.14], [-2.75, 0.01, 7.05], [-1.73, 0.7, 7.06], [-14.83, -0.68, 7.08], [-16.59, 0.0, 8.86], [-12.41, -3.12, 8.97], [-3.05, 3.63, 8.95], [-13.52, -3.63, 8.97], [-15.18, -3.12, 10.96], [-2.76, -0.0, 10.91], [-1.64, 0.5, 10.91], [-14.95, -0.5, 10.92], [-0.0, 0.0, 12.91], [-12.42, -3.12, 12.91], [-3.06, 3.63, 12.91], [-13.54, -3.63, 12.91], [-15.19, -3.12, 14.89], [-2.77, 0.0, 14.89], [-1.64, 0.51, 14.89], [-14.96, -0.51, 14.89], [-0.0, 0.0, 16.86], [-12.42, -3.12, 16.86], [-3.06, 3.63, 16.86], [-13.54, -3.63, 16.86], [-1.41, 3.12, 18.84], [-2.77, 0.0, 18.84], [-1.64, 0.51, 18.84], [-14.96, -0.51, 18.84], [-2.81, 6.17, 20.77], [-12.38, -3.14, 20.8], [-3.01, 3.54, 20.95], [-13.49, -3.69, 20.82], [-14.99, -3.21, 22.88], [-2.8, 0.02, 22.77], [-1.65, 0.45, 22.7], [-14.89, -0.61, 22.72], [-5.51, 0.23, 24.79], [-4.14, 3.09, 24.63], [-2.97, 3.47, 24.75], [-13.22, -4.12, 25.08], [-9.63, -3.11, 7.14], [-13.81, 0.01, 7.05], [-12.8, 0.7, 7.06], [-9.29, -0.68, 7.08], [-11.06, 0.0, 8.86], [-9.7, 3.12, 8.97], [-11.29, -2.6, 8.95], [-10.81, 2.61, 8.97], [-9.65, -3.12, 10.96], [-13.83, -0.0, 10.91], [-12.71, 0.5, 10.91], [-9.42, -0.5, 10.92], [-11.07, 0.0, 12.91], [-6.89, -3.12, 12.91], [-11.3, -2.61, 12.91], [-10.83, 2.61, 12.91], [-9.65, -3.12, 14.89], [-13.83, 0.0, 14.89], [-12.71, 0.51, 14.89], [-9.42, -0.51, 14.89], [-11.07, 0.0, 16.86], [-6.89, -3.12, 16.86], [-11.3, -2.61, 16.86], [-10.83, 2.61, 16.86], [-9.65, -3.12, 18.84], [-13.83, 0.0, 18.84], [-12.71, 0.51, 18.84], [-9.42, -0.51, 18.84], [-11.03, 0.02, 20.85], [-6.92, -3.08, 20.77], [-11.29, -2.59, 20.79], [-8.02, -3.62, 20.74], [-9.64, -3.11, 22.8], [-13.8, -0.04, 22.79], [-12.71, 0.52, 22.86], [-9.38, -0.55, 22.86], [-2.89, 5.98, 24.53], [-12.38, -3.26, 24.76], [-11.59, -2.43, 24.38], [-10.33, 2.34, 24.0], [-13.26, -5.76, 48.25], [-2.39, 2.91, 48.24], [-14.55, -1.46, 48.95], [-1.95, 0.48, 48.95], [-2.67, -0.6, 46.68], [-13.25, -1.64, 46.68], [-4.37, 3.23, 46.56], [-12.19, -4.07, 46.56], [-13.01, -5.3, 44.37], [-2.9, 3.03, 44.37], [-14.7, -1.45, 44.44], [-1.85, 0.61, 44.44], [-2.67, -0.59, 42.23], [-13.26, -1.63, 42.23], [-4.4, 3.24, 42.23], [-12.18, -4.03, 42.23], [-13.0, -5.27, 40.05], [-2.93, 3.05, 40.05], [-14.73, -1.43, 40.05], [-1.84, 0.64, 40.05], [-2.67, -0.59, 37.86], [-13.26, -1.63, 37.86], [-4.4, 3.24, 37.86], [-12.18, -4.03, 37.86], [-13.0, -5.27, 35.67], [-2.93, 3.05, 35.67], [-14.73, -1.43, 35.67], [-1.84, 0.64, 35.67], [-2.67, -0.59, 33.49], [-13.26, -1.63, 33.49], [-4.4, 3.24, 33.49], [-12.18, -4.03, 33.49], [-13.12, -5.28, 31.36], [-3.02, 3.04, 31.24], [-14.82, -1.42, 31.36], [-1.94, 0.61, 31.27], [-2.61, -0.67, 29.04], [-13.41, -1.47, 29.14], [-4.23, 3.22, 28.91], [-12.22, -3.84, 29.34], [-13.1, -4.95, 27.21], [-2.33, 3.2, 26.92], [-14.44, -0.97, 26.8], [-1.95, 0.59, 26.87], [-6.37, -2.64, 48.25], [-9.28, -0.21, 48.24], [-7.66, 1.65, 48.95], [-8.84, -2.64, 48.95], [-9.56, -3.72, 46.68], [-6.36, 1.48, 46.68], [-11.25, 0.11, 46.56], [-5.3, -0.95, 46.56], [-6.12, -2.18, 44.37], [-9.78, -0.09, 44.37], [-7.81, 1.67, 44.44], [-8.74, -2.51, 44.44], [-9.55, -3.71, 42.23], [-6.37, 1.49, 42.23], [-11.29, 0.13, 42.23], [-5.29, -0.91, 42.23], [-6.11, -2.15, 40.05], [-9.82, -0.07, 40.05], [-7.85, 1.69, 40.05], [-8.73, -2.47, 40.05], [-9.55, -3.71, 37.86], [-6.37, 1.49, 37.86], [-11.29, 0.13, 37.86], [-5.29, -0.91, 37.86], [-6.11, -2.15, 35.67], [-9.82, -0.07, 35.67], [-7.85, 1.69, 35.67], [-8.73, -2.47, 35.67], [-9.55, -3.71, 33.49], [-6.37, 1.49, 33.49], [-11.29, 0.13, 33.49], [-5.29, -0.91, 33.49], [-6.0, -2.16, 31.27], [-9.68, -0.04, 31.44], [-7.7, 1.68, 31.22], [-8.64, -2.46, 31.34], [-9.57, -3.71, 29.2], [-6.2, 1.45, 29.0], [-11.29, 0.13, 29.34], [-5.26, -1.07, 28.98], [-6.29, -2.65, 27.11], [-9.24, -0.48, 27.91], [-7.76, 1.32, 26.86], [-8.94, -2.79, 26.85]], "relaxed_positions_A": [[-6.92, 3.13, 7.14], [-8.28, 0.01, 7.05], [-7.27, 0.7, 7.06], [-3.76, -0.68, 7.08], [-5.52, 0.0, 8.86], [-4.16, 3.12, 8.97], [-5.76, -2.6, 8.95], [-5.28, 2.61, 8.97], [-6.94, 3.12, 10.96], [-8.3, -0.0, 10.91], [-7.17, 0.5, 10.91], [-3.89, -0.5, 10.92], [-5.53, 0.0, 12.91], [-4.18, 3.12, 12.91], [-5.77, -2.61, 12.91], [-5.3, 2.61, 12.91], [-6.94, 3.12, 14.89], [-8.3, 0.0, 14.89], [-7.18, 0.51, 14.89], [-3.89, -0.51, 14.89], [-5.53, 0.0, 16.86], [-4.18, 3.12, 16.86], [-5.77, -2.61, 16.86], [-5.3, 2.61, 16.86], [-6.94, 3.12, 18.84], [-8.3, 0.0, 18.84], [-7.18, 0.51, 18.84], [-3.89, -0.51, 18.84], [-5.54, 0.06, 20.82], [-4.16, 3.11, 20.9], [-5.81, -2.54, 20.77], [-5.32, 2.69, 20.85], [-7.11, 3.18, 22.82], [-8.28, -0.01, 22.84], [-7.18, 0.54, 22.83], [-3.93, -0.44, 22.82], [-11.09, -0.02, 24.67], [-6.78, -3.06, 24.38], [-5.98, -2.2, 24.82], [-5.26, 2.7, 24.43], [-15.16, -3.11, 7.14], [-2.75, 0.01, 7.05], [-1.73, 0.7, 7.06], [-14.83, -0.68, 7.08], [-16.59, 0.0, 8.86], [-12.41, -3.12, 8.97], [-3.05, 3.63, 8.95], [-13.52, -3.63, 8.97], [-15.18, -3.12, 10.96], [-2.76, -0.0, 10.91], [-1.64, 0.5, 10.91], [-14.95, -0.5, 10.92], [0.0, 0.0, 12.91], [-12.42, -3.12, 12.91], [-3.06, 3.63, 12.91], [-13.54, -3.63, 12.91], [-15.19, -3.12, 14.89], [-2.77, 0.0, 14.89], [-1.64, 0.51, 14.89], [-14.96, -0.51, 14.89], [0.0, 0.0, 16.86], [-12.42, -3.12, 16.86], [-3.06, 3.63, 16.86], [-13.54, -3.63, 16.86], [-1.41, 3.12, 18.84], [-2.77, 0.0, 18.84], [-1.64, 0.51, 18.84], [-14.96, -0.51, 18.84], [-2.82, 6.17, 20.75], [-12.38, -3.14, 20.78], [-3.0, 3.53, 20.94], [-13.48, -3.7, 20.79], [-14.96, -3.21, 22.86], [-2.79, 0.02, 22.74], [-1.65, 0.47, 22.67], [-14.91, -0.6, 22.7], [-5.49, 0.23, 24.75], [-4.12, 3.07, 24.57], [-2.94, 3.45, 24.74], [-13.22, -4.15, 25.03], [-9.63, -3.11, 7.14], [-13.81, 0.01, 7.05], [-12.8, 0.7, 7.06], [-9.29, -0.68, 7.08], [-11.06, 0.0, 8.86], [-9.7, 3.12, 8.97], [-11.29, -2.6, 8.95], [-10.81, 2.61, 8.97], [-9.65, -3.12, 10.96], [-13.83, -0.0, 10.91], [-12.71, 0.5, 10.91], [-9.42, -0.5, 10.92], [-11.07, 0.0, 12.91], [-6.89, -3.12, 12.91], [-11.3, -2.61, 12.91], [-10.83, 2.61, 12.91], [-9.65, -3.12, 14.89], [-13.83, 0.0, 14.89], [-12.71, 0.51, 14.89], [-9.42, -0.51, 14.89], [-11.07, 0.0, 16.86], [-6.89, -3.12, 16.86], [-11.3, -2.61, 16.86], [-10.83, 2.61, 16.86], [-9.65, -3.12, 18.84], [-13.83, 0.0, 18.84], [-12.71, 0.51, 18.84], [-9.42, -0.51, 18.84], [-11.03, 0.02, 20.82], [-6.92, -3.08, 20.75], [-11.29, -2.59, 20.76], [-8.02, -3.62, 20.72], [-9.65, -3.12, 22.75], [-13.82, -0.04, 22.76], [-12.73, 0.52, 22.81], [-9.38, -0.57, 22.84], [-2.91, 5.95, 24.49], [-12.39, -3.29, 24.67], [-11.63, -2.43, 24.27], [-10.34, 2.31, 23.97], [-13.26, -5.76, 48.22], [-2.39, 2.91, 48.21], [-14.55, -1.46, 48.92], [-1.95, 0.48, 48.92], [-2.67, -0.6, 46.66], [-13.25, -1.64, 46.66], [-4.37, 3.23, 46.53], [-12.19, -4.07, 46.54], [-13.01, -5.3, 44.35], [-2.9, 3.03, 44.34], [-14.7, -1.45, 44.42], [-1.85, 0.61, 44.42], [-2.67, -0.59, 42.21], [-13.26, -1.63, 42.21], [-4.4, 3.25, 42.21], [-12.18, -4.03, 42.21], [-13.0, -5.27, 40.02], [-2.93, 3.05, 40.02], [-14.73, -1.43, 40.02], [-1.84, 0.65, 40.02], [-2.67, -0.59, 37.83], [-13.26, -1.63, 37.83], [-4.4, 3.25, 37.83], [-12.18, -4.03, 37.83], [-13.0, -5.27, 35.65], [-2.93, 3.05, 35.65], [-14.73, -1.43, 35.65], [-1.84, 0.65, 35.65], [-2.67, -0.59, 33.46], [-13.26, -1.63, 33.46], [-4.4, 3.25, 33.46], [-12.18, -4.03, 33.46], [-13.13, -5.27, 31.33], [-3.01, 3.04, 31.21], [-14.82, -1.41, 31.33], [-1.96, 0.61, 31.24], [-2.61, -0.68, 29.01], [-13.39, -1.46, 29.13], [-4.21, 3.22, 28.87], [-12.22, -3.85, 29.31], [-13.1, -4.96, 27.16], [-2.28, 3.19, 26.89], [-14.41, -0.96, 26.79], [-1.95, 0.58, 26.85], [-6.37, -2.64, 48.22], [-9.28, -0.21, 48.21], [-7.66, 1.65, 48.92], [-8.84, -2.64, 48.92], [-9.56, -3.72, 46.66], [-6.36, 1.48, 46.66], [-11.25, 0.11, 46.53], [-5.3, -0.95, 46.54], [-6.12, -2.18, 44.35], [-9.78, -0.09, 44.34], [-7.81, 1.67, 44.42], [-8.74, -2.51, 44.42], [-9.55, -3.71, 42.21], [-6.38, 1.49, 42.21], [-11.29, 0.13, 42.21], [-5.29, -0.91, 42.21], [-6.11, -2.15, 40.02], [-9.82, -0.07, 40.02], [-7.85, 1.69, 40.02], [-8.73, -2.47, 40.02], [-9.55, -3.71, 37.83], [-6.38, 1.49, 37.83], [-11.29, 0.13, 37.83], [-5.29, -0.91, 37.83], [-6.11, -2.15, 35.65], [-9.82, -0.07, 35.65], [-7.85, 1.69, 35.65], [-8.73, -2.47, 35.65], [-9.55, -3.71, 33.46], [-6.38, 1.49, 33.46], [-11.29, 0.13, 33.46], [-5.29, -0.91, 33.46], [-6.0, -2.15, 31.24], [-9.69, -0.02, 31.41], [-7.7, 1.69, 31.19], [-8.64, -2.45, 31.32], [-9.58, -3.69, 29.18], [-6.18, 1.47, 28.98], [-11.28, 0.15, 29.29], [-5.26, -1.06, 28.94], [-6.3, -2.63, 27.06], [-9.18, -0.44, 27.89], [-7.73, 1.36, 26.83], [-8.96, -2.76, 26.84]], "largest_force_eV_per_A": 0.193}, "notes_on_the_results": {"warnings": ["The joined cell has rearranged, moving an atom of Cd in CdSe by 1.2 Å, and another search could end elsewhere."]}, "run_times": ["structure search with the learned potential PET-MAD and D3 (208 atoms): 905 s on 16 vCPUs (AMD EPYC).", "r²SCAN+rVV10 potentials and edges of a bulk crystal in our DFT code, 2 runs (4 atoms): 6 to 8 s each on 16 vCPUs (AMD EPYC).", "HSE06 band edges of a bulk crystal in our DFT code, 2 runs (4 atoms): 6 to 26 s each on 16 vCPUs (AMD EPYC, Intel Xeon).", "r²SCAN+rVV10 relaxation of a slab in our DFT code, 3 runs (88 to 208 atoms): 99 to 1,306 s each on 16 vCPUs (AMD EPYC, Intel Xeon).", "r²SCAN+rVV10 single point of a slab in our DFT code, 3 runs (88 to 208 atoms): 92 to 571 s each on 16 vCPUs (Intel Xeon)."]}